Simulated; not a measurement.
{"formula": "YMg4Ru", "space_group": "Cmmm", "property": "orbital make-up of the electronic states", "method": {"name": "r²SCAN, with Löwdin's projections of the states", "program": "our DFT code", "known_error": "In our tests on 61 crystals, our DFT code and VASP agreed within 0.05 eV on a centre and 1 point on a share nine times in ten, but another choice of orbitals often changes a share by 10 to 60% of itself, and typically moves a centre by 0.1 eV, or by 0.3 for an early metal's d and 0.7 for a metal's p."}, "notes": ["Our DFT code projects the states on free atoms' orbitals, made orthogonal by Löwdin's method, and our own script averages over energy, so counts and shares are approximate.", "A shell's centre is the mean energy of the middle 80% of its filled states, over all its element's atoms, and its marks are the means around their 10% and 90% points. Its count includes its share of the bonds, so a formally empty shell has one too.", "Energies are from the Fermi level, and states are counted down to −12 eV, or −17 for Y 4d. A shell may have gaps between its marks, so its centre is a mean and needn't be a level. Weight in a distant band can pull a mark far out, and the centre too.", "Densities of states are of both spins, and are converged to about 5%, except beside narrow peaks and in dips. Those at the Fermi level are averaged over about 0.1 eV, so beside a steep edge they take in its tail.", "The d shell of Y is wide enough to take in part of the neighbours' states, so its weight in the filled states and at the Fermi level can be too high."], "caution": "Some of these results are doubtful; see the notes after them.", "structure": {"cell": {"a": 12.897, "b": 19.284, "c": 4.156}, "sites": [["Y", "4g", 0.2956, 0, 0], ["Y", "4i", 0, 0.3621, 0], ["Mg", "2a", 0, 0, 0], ["Mg", "2c", 0.5, 0, 0.5], ["Mg", "4i", 0, 0.1675, 0], ["Mg", "8p", 0.2506, 0.1655, 0], ["Mg", "8q", 0.1251, 0.255, 0.5], ["Mg", "8q", 0.1328, 0.0833, 0.5], ["Ru", "8q", 0.1482, 0.4004, 0.5]], "relaxed_in": "r²SCAN", "starting_structure": "a guess, made by putting other elements into another crystal's structure, and relaxing or resizing it with learned potentials"}, "values": {"filled_shells": {"Y 4d": {"electrons_per_atom": 2.3, "centre_eV": -2.01, "lower_mark_eV": -3.4, "upper_mark_eV": -0.5}, "Ru 4d": {"electrons_per_atom": 7.9, "centre_eV": -1.74, "lower_mark_eV": -2.8, "upper_mark_eV": -0.8}}, "states_at_the_fermi_level_per_eV_per_atom": 0.45, "mean_states_per_eV_per_atom_in_ranges_from_the_fermi_level": {"−1.5 to 0 eV": 0.65, "−0.3 to 0 eV": 0.45, "0 to 0.3 eV": 0.46, "0 to 1.5 eV": 0.54}, "shares_at_the_fermi_level_percent": {"Ru 4d": 24, "Y 4d": 18, "the rest": 57}, "states_at_the_fermi_level_per_eV_per_atom_of_its_element": {"Y 4d": 0.5, "Ru 4d": 0.66}}, "ground_state": {"method": "r²SCAN", "program": "our DFT code", "energy_above_hull_meV_per_atom": 20, "magnetic_order": "none"}, "notes_on_the_results": {"notes": ["Within 1.5 eV of the Fermi level the density of states, per eV and atom and averaged over about 0.1 eV, is highest (1.16) at the lower end of that range. Within 1.5 eV of the Fermi level it is lowest (0.42) at −0.35 eV.", "The rest of the states lies in shells that aren't named, such as most elements' outer s, or in no orbital, as between the atoms. At the Fermi level it is so large that the named shells are a poor description. Most metals' empty p shells aren't projected on, so their neighbours' counts and shares take in part of that weight."]}, "run_times": {"this_property": ["Our DFT code, r²SCAN single point with density of states (24 atoms, 144 k-points, 576-point k-mesh for the density of states): 2.2 min on 16 vCPUs (Intel Xeon)."]}}